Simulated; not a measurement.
{"formula": "Mg3ZrNi4", "space_group": "P4/mmm", "property": "magnetic ground state among collinear orders", "method": {"name": "r²SCAN", "program": "dft", "known_error": "On metals of V to Ni other than oxides and halides in our tests, it told rightly whether a magnet has a net moment or is an antiferromagnet in 82 of 96, made strong magnets' net moments 14% too large on average, and gave moments to 13 of 22 that have no magnetic order. Its competing phases and elements may have used any of our builds. Put on one zero, their energies agreed within 0.13 meV per atom in nine of ten, but about one magnetic run in fifty ended in another state."}, "notes": ["The moments are spins alone, and a site's is that within a sphere whose radius is about 0.4 of its atom's shortest bond.", "A label such as Ni1 counts that element's sites, in the structure's order.", "Plain r²SCAN's moments in the antiferromagnetic metals that we tested were about right where the measured ones are large, but 1 to 2 μB too high where those are about 2 μB or less. Plain r²SCAN also gives moments, small or large, to many metals that have no magnetic order."], "caution": "Some of these results are doubtful; see the notes after them.", "structure": {"cell": {"a": 3.113, "c": 12.105}, "sites": [["Mg", "1a", 0, 0, 0], ["Mg", "2g", 0, 0, 0.2429], ["Zr", "1b", 0, 0, 0.5], ["Ni", "2h", 0.5, 0.5, 0.1208], ["Ni", "2h", 0.5, 0.5, 0.3752]], "relaxed_in": "r²SCAN", "starting_structure": "a guess, made by putting other elements into a known structure and scaling its cell"}, "values": {"magnetic_order": "antiferromagnetic", "kind_of_order_is_decided_in_this_method": false, "net_moment_μB_per_formula_unit": 0.0, "site_moments_μB": {"Ni1": [0.39, -0.39], "Ni2": [0.13, -0.13]}, "list_of_orders": [{"order": "the ground state's order", "energy_meV_per_magnetic_atom": -0.9}, {"order": "parallel spins", "energy_meV_per_magnetic_atom": 0}, {"order": "spins opposed in none of the Ni1–Ni1 pairs at 2.90 Å and half at 3.12 Å", "energy_meV_per_magnetic_atom": 10.8}, {"order": "spins opposed in all of the Ni1–Ni1 pairs at 2.90 Å and none at 3.12 Å (0.3 μB on only half of the Ni)", "energy_meV_per_magnetic_atom": 13.3}]}, "ground_state": {"method": "r²SCAN", "program": "dft", "energy_above_hull_meV_per_atom": 130}, "notes_on_the_results": {"notes": ["By their coarse meshes of k-points, the list's energies can be several meV off.", "The crystal's relaxation moved far from the starting structure.", "The magnetic order is undecided, since the lowest states are too close to rank with confidence. One of them has a net moment of 0.9 μB per formula unit, and the values are for another. Spins are parallel out to 8.81 Å, and opposed in all of the Ni1–Ni1 pairs at 9.18 Å and in none at 9.28 Å. The spins form (001) layers 2.9 to 9.2 Å apart, two up and two down. DFT often gives a metal weak moments that the real one lacks, so this one's may not be real.", "This is the lowest state found from 32 collinear starts. The list's distances and energies, per magnetic atom, are from rougher runs with fewer k-points, on the structure relaxed from parallel spins. With the two compared states relaxed and with the full k-points, this state lies 4.0 meV per magnetic atom below parallel spins. The list leaves out further states, from +14.6 up. The atoms that count as magnetic here are half of the Ni."]}}